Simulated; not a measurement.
{"formula": "WMo9", "space_group": "P4/mmm", "property": "plasma frequency and Fermi velocity", "method": {"name": "r²SCAN", "program": "The DFT code and BoltzTraP2 26.3.1", "known_error": "In our tests on 28 metals, its plasma frequencies missed the measured ones by 13% in the median and were mostly too high, most of all in the magnets Fe and FeSn, at 1.7 and 2.6 times the measured."}, "notes": ["BoltzTraP2 interpolated the bands from 15015 irreducible k-points. The sums over the Fermi surface are at 300 K, without spin–orbit coupling. The plasma frequency is Drude's, unscreened. All electrons are taken to have one mean free path λ, which isn't calculated. Correlations that make electrons heavier are left out."], "structure": {"cell": {"a": 3.153, "c": 15.756}, "sites": [["W", "1a", 0, 0, 0], ["Mo", "1d", 0.5, 0.5, 0.5], ["Mo", "2g", 0, 0, 0.2004], ["Mo", "2g", 0, 0, 0.4], ["Mo", "2h", 0.5, 0.5, 0.1003], ["Mo", "2h", 0.5, 0.5, 0.3001]], "relaxed_in": "r²SCAN", "starting_structure": "a guess, made by putting other elements into another crystal's structure, and relaxing or resizing it with learned potentials"}, "values": {"plasma_frequency_eV": 7.86, "rms_fermi_velocity_1e5_m_per_s": 8.36, "resistivity_times_mean_free_path_1e-16_ohm_m2": 7.07, "lowest_plasma_frequency_eV": 7.69, "highest_plasma_frequency_eV": 7.95, "resistivity_times_mean_free_path_along_best_axis_1e-16_ohm_m2": 6.98, "resistivity_times_mean_free_path_along_worst_axis_1e-16_ohm_m2": 7.25}, "ground_state": {"method": "r²SCAN", "program": "dft", "energy_above_hull_meV_per_atom": 1, "magnetic_order": "none"}, "notes_on_the_results": {"notes": ["The plasma frequency is 7.95 eV in the ab plane and 7.69 along c, with a root mean square of 7.86. On their own k-mesh, these sums have 0.53 states per eV and atom at the Fermi level.", "The resistivity times λ is 6.98 × 10⁻¹⁶ Ω m² in the ab plane and 7.25 along c, with a harmonic mean of 7.07."]}, "run_times": {"this_property": ["r²SCAN single point with band energies (10 atoms, 324 k-points, bands at 63 k-points): 15 s on 4 vCPUs (AMD EPYC).", "r²SCAN single point with band energies, 31 runs (10 atoms, 324 k-points): from 11 s (bands at 144 k-points) to 69 s (bands at 840 k-points) on 16 vCPUs (AMD EPYC), summing to 12 min.", "BoltzTraP2, band interpolation and Boltzmann transport, 5 runs (10 atoms): from 13 s (10 bands, 63 irreducible k-points) to 46 s (13 bands, 2,079 irreducible k-points) on 4 vCPUs (AMD EPYC), summing to 1.9 min.", "BoltzTraP2, band interpolation and Boltzmann transport, 2 runs (10 atoms, 13 bands): 2.7 min (5,676 irreducible k-points) and 23 min (15,015 irreducible k-points) on 32 vCPUs.", "Together these used 17 vCPU-hours."]}}